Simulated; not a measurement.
{"formula": "Hf3NiAl2C", "space_group": "Fd-3m", "property": "plasma frequency and Fermi velocity", "method": {"name": "r²SCAN", "program": "The DFT code and BoltzTraP2 26.3.1", "known_error": "In our tests on 28 metals, its plasma frequencies missed the measured ones by 13% in the median and were mostly too high, most of all in the magnets Fe and FeSn, at 1.7 and 2.6 times the measured."}, "notes": ["BoltzTraP2 interpolated the bands from 328 irreducible k-points. The sums over the Fermi surface are at 300 K, without spin–orbit coupling. The plasma frequency is Drude's, unscreened. All electrons are taken to have one mean free path λ, which isn't calculated. Correlations that make electrons heavier are left out."], "structure": {"origin_choice": 2, "cell": {"a": 11.967}, "sites": [["Hf", "48f", 0.4316, 0.125, 0.125], ["Ni", "16c", 0, 0, 0], ["Al", "32e", 0.2043, 0.2043, 0.2043], ["C", "16d", 0.5, 0.5, 0.5]], "relaxed_in": "r²SCAN", "starting_structure": "a guess, made by putting other elements into another crystal's structure, and relaxing or resizing it with learned potentials"}, "values": {"plasma_frequency_eV": 1.54, "rms_fermi_velocity_1e5_m_per_s": 1.66, "resistivity_times_mean_free_path_1e-16_ohm_m2": 40.5}, "ground_state": {"method": "r²SCAN", "program": "dft", "energy_above_hull_meV_per_atom": 0, "magnetic_order": "none"}, "notes_on_the_results": {"notes": ["On their own k-mesh, these sums have 0.50 states per eV and atom at the Fermi level."]}, "run_times": {"this_property": ["r²SCAN single point with band energies, 9 runs (28 atoms, 5×5×5 k-mesh): from 12 s (bands at 16 k-points) to 3.0 min (bands at 320 k-points) on 16 vCPUs, summing to 11 min.", "BoltzTraP2, band interpolation and Boltzmann transport, 5 runs (28 atoms, 8 bands): from 2 s (56 irreducible k-points) to 4 s (328 irreducible k-points) on 4 vCPUs (AMD EPYC), summing to 14 s.", "Together these used 3.0 vCPU-hours."]}}